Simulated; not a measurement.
{"series": "Single impacts of Ar at 50 eV on bare Mo(110), along the normal", "what_changes": "the aim", "about": "These values are gathered from the members' own records, and the series may have further members that aren't given here. A pair of members is compared in the methods that have both. The methods disagree on it if two put it in opposite orders, each by more than any stated margin, and it's otherwise too close to tell if one is within that margin. Signs are counted likewise. A percentage is null where the mean size is within the margin. Agreement between methods doesn't show that they're right.", "quantities": [{"quantity": "the share of its energy that the projectile takes away, in %", "methods_and_checks": ["Each value is from one trajectory of a neutral atom into a slab at rest, by Born–Oppenheimer dynamics in VASP in the functional that is named. In r²SCAN this method passed our check against measured scattering and trapping of noble gases on Pt and W, which doesn't test damage or sputtering. The periodic cells are small, which can change what leaves and the damage. Such cells were tested against much larger ones with Ar, on a learned potential. Where either cell lost an atom off its top, both lost as many in about 70%. The counts of broken bonds differed by 28% of their mean. Bonds are judged by distance."], "members": [{"member": "a point 0.1 Å from the highest Mo atom", "note": "In r²SCAN: The Ar is reflected, and keeps 11.59 eV (23.2% of its energy). Nothing else leaves within 579 fs. Once relaxed, atoms of the slab that have moved by over 1 Å: 3 Mo (the deepest began 2.1 Å beneath the host's top), of which 2 took a like atom's place. The furthest move is 2.64 Å. Bonds between its remaining atoms that are broken: 16 Mo–Mo. New ones: 10 Mo–Mo (2.66 to 3.21 Å). Its own record lists a doubt.", "r²SCAN": 23.2}, {"member": "a point 0.1 Å from the middle of the widest gap between the top atoms", "note": "In r²SCAN: The Ar is reflected, and keeps 3.00 eV (6.0% of its energy). Nothing else leaves within 550 fs. Once relaxed, atoms of the slab that have moved by over 1 Å: 1 Mo (it began level with the host's top). The furthest move is 5.10 Å. Bonds between its remaining atoms that are broken: 9 Mo–Mo. New ones: 3 Mo–Mo (2.39 to 2.75 Å). Its own record lists a doubt.", "r²SCAN": 6.0}, {"member": "point 1 of an evenly scattered sequence", "note": "In r²SCAN: The Ar is reflected, and keeps 7.88 eV (15.8% of its energy). Nothing else leaves within 473 fs. Once relaxed, atoms of the slab that have moved by over 1 Å: 2 Mo (the deepest began level with the host's top), of which 1 took a like atom's place. The furthest move is 2.95 Å. Bonds between its remaining atoms that are broken: 12 Mo–Mo. New ones: 6 Mo–Mo (2.61 to 3.11 Å).", "r²SCAN": 15.8}, {"member": "point 2 of an evenly scattered sequence", "note": "In r²SCAN: The Ar is reflected, and keeps 6.58 eV (13.2% of its energy). Nothing else leaves within 645 fs. No bond is left broken or new. Its own record lists a doubt.", "r²SCAN": 13.2}]}, {"quantity": "the projectile's greatest depth beneath the host's highest atom, in Å", "methods_and_checks": ["Each value is from one trajectory of a neutral atom into a slab at rest, by Born–Oppenheimer dynamics in VASP in the functional that is named. In r²SCAN this method passed our check against measured scattering and trapping of noble gases on Pt and W, which doesn't test damage or sputtering."], "members": [{"member": "a point 0.1 Å from the highest Mo atom", "note": "Its own record lists a doubt.", "r²SCAN": -1.2}, {"member": "a point 0.1 Å from the middle of the widest gap between the top atoms", "note": "Its own record lists a doubt.", "r²SCAN": 0.93}, {"member": "point 1 of an evenly scattered sequence", "r²SCAN": -0.5}, {"member": "point 2 of an evenly scattered sequence", "note": "Its own record lists a doubt.", "r²SCAN": 0.89}]}, {"quantity": "the greatest kinetic energy of any of the slab's atoms, in eV", "methods_and_checks": ["Each value is from one trajectory of a neutral atom into a slab at rest, by Born–Oppenheimer dynamics in VASP in the functional that is named. In r²SCAN this method passed our check against measured scattering and trapping of noble gases on Pt and W, which doesn't test damage or sputtering."], "members": [{"member": "a point 0.1 Å from the highest Mo atom", "note": "Its own record lists a doubt.", "r²SCAN": 34.86}, {"member": "a point 0.1 Å from the middle of the widest gap between the top atoms", "note": "Its own record lists a doubt.", "r²SCAN": 19.11}, {"member": "point 1 of an evenly scattered sequence", "r²SCAN": 17.5}, {"member": "point 2 of an evenly scattered sequence", "note": "Its own record lists a doubt.", "r²SCAN": 20.42}]}, {"quantity": "the potential energy at the step with the greatest force on the projectile, in eV", "methods_and_checks": ["Single points in VASP on structures from one r²SCAN trajectory for each member, counted from the slab at rest and the projectile far away. All the methods share those structures, and what an impact leaves is partly chance, so their agreement doesn't make a jump between members a trend. No such energy has been checked against a measurement."], "members": [{"member": "a point 0.1 Å from the highest Mo atom", "note": "Its own record lists a doubt.", "r²SCAN": 36.24, "r²SCAN+rVV10": 36.01, "PBEsol": 35.0, "RPBE": 36.74}, {"member": "a point 0.1 Å from the middle of the widest gap between the top atoms", "note": "Its own record lists a doubt.", "r²SCAN": 28.39, "r²SCAN+rVV10": 28.13, "PBEsol": 26.75, "RPBE": 29.39}, {"member": "point 1 of an evenly scattered sequence", "r²SCAN": 25.2, "r²SCAN+rVV10": 25.0, "PBEsol": 24.03, "RPBE": 25.9}, {"member": "point 2 of an evenly scattered sequence", "note": "Its own record lists a doubt.", "r²SCAN": 29.25, "r²SCAN+rVV10": 28.99, "PBEsol": 27.6, "RPBE": 30.25}], "agreement": {"margin": 0.2, "all methods": {"on_each_member's_sign": {"agree": 4, "disagree": 0}, "on_each_pair's_order": {"agree": 6, "disagree": 0}}, "r²SCAN+rVV10 against r²SCAN": {"on_each_member's_sign": {"agree": 4, "disagree": 0}, "on_each_pair's_order": {"agree": 6, "disagree": 0}, "mean_difference": -0.238, "mean_absolute_difference_as_percent_of_the_mean_size": 0.8, "mean_absolute_difference_in_changes_between_members_as_percent_of_their_mean_size": 0.6}, "PBEsol against r²SCAN": {"on_each_member's_sign": {"agree": 4, "disagree": 0}, "on_each_pair's_order": {"agree": 6, "disagree": 0}, "mean_difference": -1.42, "mean_absolute_difference_as_percent_of_the_mean_size": 4.8, "mean_absolute_difference_in_changes_between_members_as_percent_of_their_mean_size": 5.4}, "RPBE against r²SCAN": {"on_each_member's_sign": {"agree": 4, "disagree": 0}, "on_each_pair's_order": {"agree": 6, "disagree": 0}, "mean_difference": 0.8, "mean_absolute_difference_as_percent_of_the_mean_size": 2.7, "mean_absolute_difference_in_changes_between_members_as_percent_of_their_mean_size": 5.3}}}, {"quantity": "the lasting energy of the relaxed slab and of all that left it, in eV", "methods_and_checks": ["Single points in VASP on structures from one r²SCAN trajectory for each member, counted from the slab at rest and the projectile far away. All the methods share those structures, and what an impact leaves is partly chance, so their agreement doesn't make a jump between members a trend. No such energy has been checked against a measurement. The periodic cells are small, which can change what leaves and the damage. Such cells were tested against much larger ones with Ar, on a learned potential. Where either cell lost an atom off its top, both lost as many in about 70%. The counts of broken bonds differed by 28% of their mean. Bonds are judged by distance."], "members": [{"member": "a point 0.1 Å from the highest Mo atom", "note": "One k-point couples the damage to its periodic images, so each method's value includes +0.52 eV, by which a shifted 2×2 mesh changes r²SCAN's on the same structures. Its own record lists a doubt.", "r²SCAN": 2.97, "r²SCAN+rVV10": 3.07, "PBEsol": 3.04, "RPBE": 2.8}, {"member": "a point 0.1 Å from the middle of the widest gap between the top atoms", "note": "One k-point couples the damage to its periodic images, so each method's value includes +0.48 eV, by which a shifted 2×2 mesh changes r²SCAN's on the same structures. Its own record lists a doubt.", "r²SCAN": 2.97, "r²SCAN+rVV10": 3.06, "PBEsol": 3.05, "RPBE": 2.77}, {"member": "point 1 of an evenly scattered sequence", "note": "One k-point couples the damage to its periodic images, so each method's value includes +0.48 eV, by which a shifted 2×2 mesh changes r²SCAN's on the same structures.", "r²SCAN": 2.97, "r²SCAN+rVV10": 3.07, "PBEsol": 3.05, "RPBE": 2.79}, {"member": "point 2 of an evenly scattered sequence", "note": "No bond is left broken or new. Its own record lists a doubt."}], "agreement": {"margin": 0.3, "all methods": {"on_each_member's_sign": {"agree": 3, "disagree": 0}, "on_each_pair's_order": {"agree": 0, "disagree": 0, "too_close_to_tell": 3}}, "r²SCAN+rVV10 against r²SCAN": {"on_each_member's_sign": {"agree": 3, "disagree": 0}, "on_each_pair's_order": {"agree": 0, "disagree": 0, "too_close_to_tell": 3}, "mean_difference": 0.0967, "mean_absolute_difference_as_percent_of_the_mean_size": 3.3, "mean_absolute_difference_in_changes_between_members_as_percent_of_their_mean_size": null}, "PBEsol against r²SCAN": {"on_each_member's_sign": {"agree": 3, "disagree": 0}, "on_each_pair's_order": {"agree": 0, "disagree": 0, "too_close_to_tell": 3}, "mean_difference": 0.0767, "mean_absolute_difference_as_percent_of_the_mean_size": 2.6, "mean_absolute_difference_in_changes_between_members_as_percent_of_their_mean_size": null}, "RPBE against r²SCAN": {"on_each_member's_sign": {"agree": 3, "disagree": 0}, "on_each_pair's_order": {"agree": 0, "disagree": 0, "too_close_to_tell": 3}, "mean_difference": -0.183, "mean_absolute_difference_as_percent_of_the_mean_size": 6.2, "mean_absolute_difference_in_changes_between_members_as_percent_of_their_mean_size": null}}}]}